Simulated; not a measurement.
{"series": "The cleavage of fcc Cu, with Rh on Cu sites, 1 in 4 cells", "what_changes": "the plane", "about": "These values are gathered from the members' own records, and the series may have further members that aren't given here. A pair of members is compared in the methods that have both. The methods disagree on it if two put it in opposite orders, each by more than any stated margin, and it's otherwise too close to tell if one is within that margin. Signs are counted likewise. A percentage is null where the mean size is within the margin. Agreement between methods doesn't show that they're right.", "quantities": [{"quantity": "the change in the relaxed work of separation, in eV for each guest", "methods_and_checks": ["The work of separation is the energy to part the crystal at a cut, per unit area, and so is the sum of the two new faces' energies. The rigid one moves the two sides apart with no atom relaxed, and the traction is its slope with the opening. The relaxed work's change for each guest is the guest's energy on the new face less that in the crystal, which is the segregation energy in Rice and Wang's theory of embrittlement. A negative one weakens the crystal. The number of guests is fixed, as in a fast fracture, and every cell is neutral. r²SCAN relaxed a member in VASP 6.6.1 (a patched build), and any other functional is a single point on its structures, strained to its own lattice but for HSE06 and r²SCAN+rVV10. On the cases calculated so far, the main method missed its check against published measurements, most of them taken from abstracts or at second hand: against solutes' measured enthalpies of segregation to elements' surfaces, the sign was right in 63 of 69. The size was off by 85% (0.33 eV) at the median of 30, and typically 1.7 times the measured one, and the order was right in 87% of the pairs whose measurements differ by over 30%."], "members": [{"member": "(1 1 1)", "r2SCAN": 0.17, "PBEsol": 0.22, "RPBE": 0.22, "r2SCAN+rVV10": 0.2}, {"member": "(1 0 0)", "r2SCAN": 0.37, "PBEsol": 0.42, "RPBE": 0.42, "r2SCAN+rVV10": 0.38}], "agreement": {"margin": 0.03, "all methods": {"on_each_member's_sign": {"agree": 2, "disagree": 0}, "on_each_pair's_order": {"agree": 1, "disagree": 0}}, "PBEsol against r2SCAN": {"on_each_member's_sign": {"agree": 2, "disagree": 0}, "on_each_pair's_order": {"agree": 1, "disagree": 0}, "mean_difference": 0.05, "mean_absolute_difference_as_percent_of_the_mean_size": 18.5, "mean_absolute_difference_in_changes_between_members_as_percent_of_their_mean_size": 0.0}, "RPBE against r2SCAN": {"on_each_member's_sign": {"agree": 2, "disagree": 0}, "on_each_pair's_order": {"agree": 1, "disagree": 0}, "mean_difference": 0.05, "mean_absolute_difference_as_percent_of_the_mean_size": 18.5, "mean_absolute_difference_in_changes_between_members_as_percent_of_their_mean_size": 0.0}, "r2SCAN+rVV10 against r2SCAN": {"on_each_member's_sign": {"agree": 2, "disagree": 0}, "on_each_pair's_order": {"agree": 1, "disagree": 0}, "mean_difference": 0.02, "mean_absolute_difference_as_percent_of_the_mean_size": 7.4, "mean_absolute_difference_in_changes_between_members_as_percent_of_their_mean_size": 10.0}}}, {"quantity": "the change in the peak of the rigid traction, in per cent", "methods_and_checks": ["The work of separation is the energy to part the crystal at a cut, per unit area, and so is the sum of the two new faces' energies. The rigid one moves the two sides apart with no atom relaxed, and the traction is its slope with the opening. The relaxed work's change for each guest is the guest's energy on the new face less that in the crystal, which is the segregation energy in Rice and Wang's theory of embrittlement. A negative one weakens the crystal. The number of guests is fixed, as in a fast fracture, and every cell is neutral. r²SCAN relaxed a member in VASP 6.6.1 (a patched build), and any other functional is a single point on its structures, strained to its own lattice but for HSE06 and r²SCAN+rVV10. On the cases calculated so far, the main method missed its check against published measurements, most of them taken from abstracts or at second hand: against solutes' measured enthalpies of segregation to elements' surfaces, the sign was right in 63 of 69. The size was off by 85% (0.33 eV) at the median of 30, and typically 1.7 times the measured one, and the order was right in 87% of the pairs whose measurements differ by over 30%."], "members": [{"member": "(1 1 1)", "r2SCAN": 7.3, "PBEsol": 8.4, "RPBE": 10.7, "r2SCAN+rVV10": 7.4}, {"member": "(1 0 0)", "r2SCAN": 8.3, "PBEsol": 8.8, "RPBE": 11.0, "r2SCAN+rVV10": 8.0}], "agreement": {"margin": 1.0, "all methods": {"on_each_member's_sign": {"agree": 2, "disagree": 0}, "on_each_pair's_order": {"agree": 0, "disagree": 0, "too_close_to_tell": 1}}, "PBEsol against r2SCAN": {"on_each_member's_sign": {"agree": 2, "disagree": 0}, "on_each_pair's_order": {"agree": 0, "disagree": 0, "too_close_to_tell": 1}, "mean_difference": 0.8, "mean_absolute_difference_as_percent_of_the_mean_size": 10.3, "mean_absolute_difference_in_changes_between_members_as_percent_of_their_mean_size": 60.0}, "RPBE against r2SCAN": {"on_each_member's_sign": {"agree": 2, "disagree": 0}, "on_each_pair's_order": {"agree": 0, "disagree": 0, "too_close_to_tell": 1}, "mean_difference": 3.05, "mean_absolute_difference_as_percent_of_the_mean_size": 39.1, "mean_absolute_difference_in_changes_between_members_as_percent_of_their_mean_size": 70.0}, "r2SCAN+rVV10 against r2SCAN": {"on_each_member's_sign": {"agree": 2, "disagree": 0}, "on_each_pair's_order": {"agree": 0, "disagree": 0, "too_close_to_tell": 1}, "mean_difference": -0.1, "mean_absolute_difference_as_percent_of_the_mean_size": 2.6, "mean_absolute_difference_in_changes_between_members_as_percent_of_their_mean_size": 40.0}}}]}